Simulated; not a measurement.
{"property": "how strain changes a point defect's energies", "host": "zinc-blende GaP", "formula": "GaP", "defect": "In on a site of Ga", "symbol": "In_Ga", "method": "Plane-wave PAW DFT, in a supercell of 256 sites with one k-point away from Γ, Gaussian smearing of 0.01 eV and no symmetry, at 0 K and without vibrations, dispersion or spin–orbit coupling. Each charge starts from its own lowest site, structure and spin, which a search of many sites, rebonded shapes and random moves had found in r²SCAN and HSE06, without strain and with an older build. HSE06 relaxed the atoms to 0.005 eV/Å without strain, and to 0.01 at each strain of the series. DD-r²SCAN and r²SCAN each moved the atoms again, without strain. Each method has its own lattice and elastic constants, and its cutoff's middle is 390 eV in HSE06, 450 eV in DD-r²SCAN and 450 eV in r²SCAN. DD-r²SCAN is a dielectric-dependent global hybrid on r²SCAN, whose 10.7% of exact exchange is the inverse of r²SCAN's optical permittivity. G₀W₀ gives only the slope of the host's gap, on r²SCAN's orbitals and lattice and among 6×6×6 k-points. Each relaxed cell was searched for lower electronic states. A strained one starts from the unstrained structure and magnetic order, so another form may come lower under strain. Dipoles come from the stress less the perfect supercell's, averaged over the defect's own symmetry.", "known_error": "Against measurements, and as a share of their mean size, HSE06 missed the volumes of 12 dopants in Si, Ge, GaAs and diamond by 20% on average, the pressure shifts of 16 levels in Si, Ge, GaAs and InP by 19%, and the traceless dipoles of 6 defects in Si and diamond by 26%, with every clear sign right. Most of those levels' shifts are largely the band's own. No other host was checked, and so no oxide or nitride.", "definitions": "Strain and stress are positive in tension. The conventional cell's a lies along x and its b in the plane of x and y, and tensors are listed as xx, yy, zz, yz, xz and xy. The elastic dipole is minus the formation energy's slope in the strain, with the atoms' chemical potentials fixed. The relaxation volume is that energy's slope in the pressure, where 1 Å³ is 6.24 meV/GPa. It's the crystal's change of volume at a fixed number of sites. An atom's listed neighbours are only its nearest, and may leave out bonds that are over about a tenth longer. Under biaxial strain the crystal is a film on the named plane with a free face, and under uniaxial stress a bar along the named direction with free sides, both by linear elasticity.", "notes": [], "host_crystal": {"space_group": "F-43m", "a_b_c_Å": {"HSE06": [5.465, 5.465, 5.465], "DD-r²SCAN": [5.444, 5.444, 5.444], "r²SCAN": [5.452, 5.452, 5.452]}, "volume_per_atom_Å3": {"HSE06": 20.4, "DD-r²SCAN": 20.17, "r²SCAN": 20.26}, "bulk_modulus_GPa": {"HSE06": 88, "DD-r²SCAN": 91, "r²SCAN": 88}, "elastic_constants_in_HSE06_GPa": {"C11": 142, "C12": 61, "C44": 72}, "band_gap_eV": {"HSE06": 2.27, "DD-r²SCAN": 2.35, "r²SCAN": 1.85}, "gap_under_pressure_meV_per_GPa": {"HSE06": -20.1, "DD-r²SCAN": -17.8, "r²SCAN": -19.1, "G₀W₀": -13.3}}, "states": [{"charge": 0, "net_spin_μB": 0, "structure_in_HSE06": {"point_group_within_0.04_Å": "-43m", "in_words": "One In has 4 P at 2.50 Å, and lies on a site of Ga, which in the perfect crystal has 4 neighbours at a mean 2.37 Å.", "nearest_atoms_Å": ["In 0.00 0.00 0.00", "P -1.45 -1.45 -1.45", "P 1.45 1.45 -1.45", "P 1.45 -1.45 1.45", "P -1.45 1.45 1.45"]}, "Bader_charges_and_volumes_in_HSE06": "In +0.96 e and 20.0 Å³; the perfect host's Ga +0.97 e and 14.6 Å³; the perfect host's P -0.97 e and 26.2 Å³", "elastic_dipole_eV": {"HSE06": [5.3, 5.3, 5.3, 0.0, 0.0, 0.0], "DD-r²SCAN": [5.6, 5.6, 5.6, 0.0, 0.0, 0.0], "r²SCAN": [5.5, 5.5, 5.5, 0.0, 0.0, 0.0]}, "relaxation_volume_Å3": {"HSE06": 9.6, "DD-r²SCAN": 9.8, "r²SCAN": 10.0}, "slopes_of_the_formation_energy": {"meV_per_%_of_biaxial_strain": {"(0 0 1)": {"HSE06": -60, "DD-r²SCAN": -64, "r²SCAN": -63}}, "meV_per_%_of_strain_under_uniaxial_stress": {"[1 1 0]": {"HSE06": -29, "DD-r²SCAN": -31, "r²SCAN": -31}}}}], "agreement_of_the_methods": "Each of the defect's volumes and slopes has 3 methods. Of the 3 that aren't close to zero, they agree on every sign, and their range is a median 5% of the largest size.", "series_in_HSE06": {"hydrostatic_pressure": {"volume_change_%": [-1.5, 0.0, 1.5], "pressure_GPa": [1.36, 0.0, -1.27], "band_gap_eV": [2.246, 2.271, 2.295], "charge_0": {"change_in_formation_energy_meV": [81, 0, -78], "mean_distance_from_In_to_its_4_nearest_P_Å": [2.492, 2.504, 2.517]}}, "biaxial_strain_on_(0 0 1)": {"strain_%": [-2.0, -1.0, 0.0, 1.0, 2.0], "stress_GPa": [-3.21, -1.55, 0.0, 1.46, 2.82], "volume_change_per_unit_strain": 1.14, "band_gap_eV": [2.046, 2.16, 2.271, 2.114, 1.959], "charge_0": {"change_in_formation_energy_meV": [121, 60, 0, -60, -120], "mean_distance_from_In_to_its_4_nearest_P_Å": [2.488, 2.495, 2.504, 2.514, 2.521]}}, "uniaxial_stress_along_[1 1 0]": {"strain_%": [-1.0, 0.0, 1.0], "stress_GPa": [-1.5, 0.0, 1.44], "volume_change_per_unit_strain": 0.56, "band_gap_eV": [2.175, 2.271, 2.183], "charge_0": {"change_in_formation_energy_meV": [29, 0, -30], "mean_distance_from_In_to_its_4_nearest_P_Å": [2.5, 2.504, 2.508]}}}, "run_times": ["HSE06 relaxation and search for lower states of the perfect supercell, in the DFT code (256 atoms): 56 s on one H200.", "HSE06 relaxation and search for lower states, in the DFT code (256 atoms): 57 s on one H100.", "HSE06 relaxations and searches for lower states under strain of the perfect supercell, in the DFT code, 2 runs (256 atoms): 99 to 100 s each on one H200.", "HSE06 relaxations and searches for lower states under strain of the perfect supercell, in the DFT code (256 atoms): 179 s on one H100.", "HSE06 relaxations and searches for lower states under strain, in the DFT code (256 atoms): 433 s on one H100.", "DD-r²SCAN relaxation and search for lower states of the perfect supercell, in the DFT code (256 atoms): 72 s on one H100.", "DD-r²SCAN relaxation and search for lower states, in the DFT code (256 atoms): 77 s on one H100.", "r²SCAN relaxation and search for lower states of the perfect supercell, in the DFT code (256 atoms): 176 s on 32 vCPUs (AMD EPYC).", "r²SCAN relaxation and search for lower states, in the DFT code (256 atoms): 179 s on 32 vCPUs (Intel Xeon)."]}